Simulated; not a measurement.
{"series": "Local modes of Cl_S–H_i in bulk 2H-WS₂, by charge", "what_changes": "the charge", "about": "These values are gathered from the members' own records, and the series may have further members that aren't given here. A pair of members is compared in the methods that have both. The methods disagree on it if two put it in opposite orders, each by more than any stated margin, and it's otherwise too close to tell if one is within that margin. Signs are counted likewise. A percentage is null where the mean size is within the margin. Agreement between methods doesn't show that they're right.", "quantities": [{"quantity": "the harmonic wavenumber of the highest local vibrational mode of the defect's light atoms and their neighbours, in cm⁻¹", "methods_and_checks": ["Plane-wave PAW DFT in VASP, by finite displacements, in cells of 64 to 224 sites. Each method relaxes the defect itself, on one fixed lattice. A mode counts as local only outside the host's phonon bands, so a defect with none may still vibrate faster than one whose mode lies in a gap between them. Another method's value is for the mode that is highest in r²SCAN, though it may not be that method's own highest. It's r²SCAN's value times their ratio, which may be from a smaller cell or fewer k-points. A small v is a vacancy. For modes of H, r²SCAN passed a check against 43 measured lines, mostly stretches, in Si, Ge, III–V and II–VI compounds and oxides. Taking the anharmonic fundamental where one is given, it was 3.3% off on average and 12% at worst, and its changes between defects in one host were 15% off, with the right sign in all 61 that were over 3%. Ten of those stretches have only a harmonic value, which was 5% too high on average. With the same anharmonic shifts, HSE06 was about 4% off (mostly too high), PBEsol 6% (mostly too low) and RPBE 3%."], "members": [{"member": "-1", "note": "In r²SCAN it lies 201% above the host's phonon bands. The light atom with the largest share is H (99%), which is nearest to W at 1.80 Å and W at 1.81 Å.", "r²SCAN": 1351.0, "HSE06": 1315.0, "PBEsol": 1348.0, "RPBE": 1370.0}, {"member": "0", "note": "In r²SCAN it lies 420% above the host's phonon bands. The light atom with the largest share is H (100%), which is nearest to W at 1.62 Å and Cl at 1.85 Å.", "r²SCAN": 2338.0, "HSE06": 2371.0, "PBEsol": 2218.0, "RPBE": 2267.0}], "agreement": {"margin": 10.0, "all methods": {"on_each_member's_sign": {"agree": 2, "disagree": 0}, "on_each_pair's_order": {"agree": 1, "disagree": 0}}, "HSE06 against r²SCAN": {"on_each_member's_sign": {"agree": 2, "disagree": 0}, "on_each_pair's_order": {"agree": 1, "disagree": 0}, "mean_difference": -1.5, "mean_absolute_difference_as_percent_of_the_mean_size": 1.9, "mean_absolute_difference_in_changes_between_members_as_percent_of_their_mean_size": 7.0}, "PBEsol against r²SCAN": {"on_each_member's_sign": {"agree": 2, "disagree": 0}, "on_each_pair's_order": {"agree": 1, "disagree": 0}, "mean_difference": -61.5, "mean_absolute_difference_as_percent_of_the_mean_size": 3.3, "mean_absolute_difference_in_changes_between_members_as_percent_of_their_mean_size": 11.9}, "RPBE against r²SCAN": {"on_each_member's_sign": {"agree": 2, "disagree": 0}, "on_each_pair's_order": {"agree": 1, "disagree": 0}, "mean_difference": -26.0, "mean_absolute_difference_as_percent_of_the_mean_size": 2.4, "mean_absolute_difference_in_changes_between_members_as_percent_of_their_mean_size": 9.1}}}]}